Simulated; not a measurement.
{"formula": "NiIr2Se4", "space_group": "Fd-3m", "property": "magnetic ground state among collinear orders", "method": {"name": "r²SCAN", "program": "dft", "known_error": "On metals of V to Ni other than oxides and halides in our tests, it told rightly whether a magnet has a net moment or is an antiferromagnet in 82 of 96, made strong magnets' net moments 14% too large on average, and gave moments to 13 of 22 that have no magnetic order. Its competing phases and elements may have used any of our builds. Put on one zero, their energies agreed within 0.13 meV per atom in nine of ten, but about one magnetic run in fifty ended in another state."}, "notes": ["The values leave out spin–orbit coupling."], "values": {"magnetic_order": "none", "kind_of_order_is_decided_in_this_method": true, "net_moment_μB_per_formula_unit": 0.0}, "structure": {"origin_choice": 2, "cell": {"a": 10.207}, "sites": [["Ni", "8a", 0.125, 0.125, 0.125], ["Ir", "16d", 0.5, 0.5, 0.5], ["Se", "32e", 0.2561, 0.2561, 0.2561]], "relaxed_in": "r²SCAN", "starting_structure": "a guess, made by putting other elements into a structure that a learned potential had relaxed, and scaling its cell"}, "ground_state": {"method": "r²SCAN", "program": "dft", "energy_above_hull_meV_per_atom": 26}, "notes_on_the_results": {"notes": ["No lower state came from starting with parallel or opposed spins. The first, coarse run had moments, which died in the relaxation."]}}